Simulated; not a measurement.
{"property": "wetting of a surface by a metal: the energies of its first pseudomorphic layers", "metal": "Zn", "substrate": "bare TiC(100)", "series": ["Whole layers on bare TiC(100), by the metal", "Whole layers of Zn, by the substrate"], "slab": "The slab was cut from the bulk crystal, with 4 atomic layers. The lowest 2 are held at the bulk's places. Its cell has 8 atoms. ", "method": "Plane-wave PAW DFT, with a dipole correction, a 16×16 k-mesh shifted off Γ and 0.15 eV of Gaussian smearing, from which the energies are extrapolated to none. r²SCAN+rVV10 (cutoff 450 eV) chose the structures. PBEsol (420 eV), rev-vdW-DF2 (420 eV) and RPBE (420 eV) relaxed those again wherever they give a value, with no wider search. All are on r²SCAN+rVV10's lattice. In the DFT code each final energy had a search for lower electronic states with collinear spins, which doesn't try every magnetic order. There is no spin–orbit, zero-point or thermal term, and no vibrations were calculated. The free atom is in each method's lowest state, which needn't be the real atom's.", "search": "Each layer has one atom in the face's smallest cell. It was relaxed from several symmetric places on each of the lowest stacks so far. Each method then relaxed the best again from a shifted start with no symmetry, while the other places may be saddles. The face's smallest cell allows nothing with a longer period, such as a slightly denser or looser layer, a dislocation, a ripple, or an alloy or antiferromagnetic order within a layer, any of which could lie lower. The clean face is unreconstructed too, which favours wetting where the real one reconstructs.", "definitions": "A layer's energy is the best stack's with it less the best without it, for each atom, over the unstrained bulk metal. If the first is negative, a whole layer is lower than large islands on this bare surface, so the metal wets it in equilibrium. If it's positive, this pseudomorphic layer alone doesn't wet.", "known_errors": "This method missed our own mark against measurements. In r²SCAN+rVV10 the first layer's sign gave the observed growth in 29 of 35 pairs, and wrongly said 'wets' in 1 and 'does not wet' in 5, while guessing that metals alone are wetted gets 29. Most of the latter misses are cobalt's. Real growth needn't be in equilibrium, and no nitride or carbide was among those pairs. On twelve of their own faces, metals' layers, which should be zero, were within 0.04 eV of it (about 1% of their cohesive energies). The smallest cell can hold a layer that isn't stable. ", "layers'_energies_over_the_bulk_metal_eV": {"layer 1": {"r²SCAN+rVV10": 0.13, "PBEsol": 0.09, "rev-vdW-DF2": 0.01, "RPBE": 0.08}, "layer 2": {"r²SCAN+rVV10": -0.1, "PBEsol": -0.09, "rev-vdW-DF2": -0.04, "RPBE": 0.0}, "layer 3": {"r²SCAN+rVV10": -0.03, "PBEsol": -0.04, "rev-vdW-DF2": -0.03, "RPBE": -0.01}}, "agreement_on_the_sign": {"layer 1": "too close to tell, as a value is within 0.04 eV of zero", "layer 2": "too close to tell, as a value is within 0.04 eV of zero", "layer 3": "too close to tell, as a value is within 0.04 eV of zero"}, "first_layer's_change_of_the_surface_energy_J_per_m2": {"r²SCAN+rVV10": 0.23, "PBEsol": 0.16, "rev-vdW-DF2": 0.02, "RPBE": 0.13}, "first_layer's_binding_against_free_atoms_eV": {"r²SCAN+rVV10": 1.55, "PBEsol": 1.49, "rev-vdW-DF2": 1.09, "RPBE": 0.66}, "free_atom's_unpaired_electrons": {"r²SCAN+rVV10": 0.0, "PBEsol": 0.0, "rev-vdW-DF2": 0.0, "RPBE": 0.0}, "bulk_metal_cohesive_energy_eV": {"r²SCAN+rVV10": 1.69, "PBEsol": 1.58, "rev-vdW-DF2": 1.1, "RPBE": 0.74}, "in_r²SCAN+rVV10": {"surface_cell_ang": [[2.542, -1.695], [1.695, 2.542]], "bulk_metal": "hcp, with a = 2.594 Å and c = 4.880 Å", "principal_strains_of_the_layers_percent": {"against bcc (100) at the same volume per atom": [0.1, 0.1]}, "clean_slab": {"work_function_eV": 4.52}, "with 1 layer": {"neighbours_beneath_from_the_first_layer_up": ["1 C at 2.04 Å, and straight above C at a depth of 2.04 Å"], "top_layer's_other_places_over_this_one_eV": {"2 C at 2.58 Å and 2 Ti at 2.72 Å": 0.35, "1 Ti at 2.84 Å, and straight above Ti at a depth of 2.84 Å": 0.7}, "bader_charges_from_the_first_layer_up_e": [0.1], "Hirshfeld_moments_from_the_first_layer_up_muB": [0.0], "work_function_eV": 4.71, "atoms_ang": ["Ti 0.000 0.000 2.000", "C 2.118 0.424 2.000", "C 0.000 0.000 4.160", "Ti 2.118 0.424 4.160", "Ti 0.000 0.000 6.294", "C 2.118 0.424 6.330", "Ti 2.118 0.424 8.405", "C 0.000 0.000 8.480", "Zn 0.000 0.000 10.519"]}, "with 2 layers": {"neighbours_beneath_from_the_first_layer_up": ["1 C at 2.03 Å, and straight above C at a depth of 2.03 Å", "4 Zn at 2.52 Å, and straight above Ti at a depth of 3.39 Å"], "bader_charges_from_the_first_layer_up_e": [0.11, -0.02], "Hirshfeld_moments_from_the_first_layer_up_muB": [0.0, 0.0], "work_function_eV": 4.2, "atoms_ang": ["Ti 0.000 0.000 2.000", "C 2.118 0.424 2.000", "C 0.000 0.000 4.160", "Ti 2.118 0.424 4.160", "Ti 0.000 0.000 6.298", "C 2.118 0.424 6.329", "Ti 2.118 0.424 8.405", "C 0.000 0.000 8.464", "Zn 0.000 0.000 10.490", "Zn 2.118 0.424 11.796"]}, "with 3 layers": {"neighbours_beneath_from_the_first_layer_up": ["1 C at 2.00 Å, and straight above C at a depth of 2.00 Å", "4 Zn at 2.61 Å, and straight above Ti at a depth of 3.57 Å", "4 Zn at 2.57 Å and 1 Zn at 2.85 Å, and straight above Zn at a depth of 2.85 Å"], "bader_charges_from_the_first_layer_up_e": [0.17, -0.08, 0.03], "Hirshfeld_moments_from_the_first_layer_up_muB": [0.0, 0.0, 0.0], "work_function_eV": 3.6, "atoms_ang": ["Ti 0.000 0.000 2.000", "C 2.118 0.424 2.000", "C 0.000 0.000 4.160", "Ti 2.118 0.424 4.160", "Ti 0.000 0.000 6.287", "C 2.118 0.424 6.336", "Ti 2.118 0.424 8.388", "C 0.000 0.000 8.490", "Zn 0.000 0.000 10.492", "Zn 2.118 0.424 11.960", "Zn 4.237 0.847 13.344"]}}, "run_times": ["r²SCAN+rVV10 relaxation of a clean slab (8 atoms): 42 s on 16 vCPUs (AMD EPYC).", "r²SCAN+rVV10 relaxation of whole layers, with the search for lower states, in the DFT code, 10 runs (9 to 11 atoms): 76 to 287 s each on 8 vCPUs (AMD EPYC).", "r²SCAN+rVV10 relaxation of whole layers from a shifted start, with no symmetry, in the DFT code, 7 runs (9 to 11 atoms): 48 to 74 s each on 8 vCPUs (AMD EPYC).", "PBEsol relaxation of a clean slab (8 atoms): 7 s on 16 vCPUs (AMD EPYC).", "PBEsol relaxation of whole layers, with the search for lower states, in the DFT code, 3 runs (9 to 11 atoms): 42 to 52 s each on 8 vCPUs (AMD EPYC, Intel Xeon).", "PBEsol relaxation of whole layers from a shifted start, with no symmetry, in the DFT code, 3 runs (9 to 11 atoms): 36 to 56 s each on 8 vCPUs (AMD EPYC, Intel Xeon).", "rev-vdW-DF2 relaxation of a clean slab (8 atoms): 9 s on 16 vCPUs (AMD EPYC).", "rev-vdW-DF2 relaxation of whole layers, with the search for lower states, in the DFT code, 3 runs (9 to 11 atoms): 43 to 75 s each on 8 vCPUs (AMD EPYC).", "rev-vdW-DF2 relaxation of whole layers from a shifted start, with no symmetry, in the DFT code, 3 runs (9 to 11 atoms): 45 to 70 s each on 8 vCPUs (AMD EPYC, Intel Xeon).", "RPBE relaxation of a clean slab (8 atoms): 9 s on 16 vCPUs (AMD EPYC).", "RPBE relaxation of whole layers, with the search for lower states, in the DFT code, 3 runs (9 to 11 atoms): 51 to 73 s each on 8 vCPUs (AMD EPYC).", "RPBE relaxation of whole layers from a shifted start, with no symmetry, in the DFT code, 3 runs (9 to 11 atoms): 34 to 44 s each on 8 vCPUs (AMD EPYC, Intel Xeon).", "r²SCAN+rVV10 single point of a clean slab, with the search for lower states, in the DFT code (8 atoms): 41 s on 16 vCPUs (AMD EPYC).", "r²SCAN+rVV10 states of a free atom in the DFT code (1 atoms): 23 s on 8 vCPUs (AMD EPYC).", "r²SCAN+rVV10 relaxation of a bulk metal in the DFT code (2 atoms): 10 s on 8 vCPUs (AMD EPYC).", "PBEsol single point of a clean slab, with the search for lower states, in the DFT code (8 atoms): 27 s on 16 vCPUs (AMD EPYC).", "PBEsol states of a free atom in the DFT code (1 atoms): 11 s on 8 vCPUs (AMD EPYC).", "PBEsol relaxation of a bulk metal in the DFT code (2 atoms): 8 s on 8 vCPUs (AMD EPYC).", "rev-vdW-DF2 single point of a clean slab, with the search for lower states, in the DFT code (8 atoms): 26 s on 16 vCPUs (AMD EPYC).", "rev-vdW-DF2 states of a free atom in the DFT code (1 atoms): 14 s on 8 vCPUs (AMD EPYC).", "rev-vdW-DF2 relaxation of a bulk metal in the DFT code (2 atoms): 12 s on 8 vCPUs (AMD EPYC).", "RPBE single point of a clean slab, with the search for lower states, in the DFT code (8 atoms): 24 s on 16 vCPUs (AMD EPYC).", "RPBE states of a free atom in the DFT code (1 atoms): 7 s on 8 vCPUs (AMD EPYC).", "RPBE relaxation of a bulk metal in the DFT code (2 atoms): 8 s on 8 vCPUs (AMD EPYC)."]}